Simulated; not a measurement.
{"formula": "Li5TcN4", "space_group": "Pmmn", "property": "orbital make-up of the electronic states", "method": {"name": "r²SCAN, with Löwdin's projections of the states", "program": "our DFT code", "known_error": "In our tests on 61 crystals, our DFT code and VASP agreed within 0.05 eV on a centre and 1 point on a share nine times in ten, but another choice of orbitals often changes a share by 10 to 60% of itself, and typically moves a centre by 0.1 eV, or by 0.3 for an early metal's d and 0.7 for a metal's p."}, "notes": ["Our DFT code projects the states on free atoms' orbitals, made orthogonal by Löwdin's method, and our own script averages over energy, so counts and shares are approximate.", "A shell's centre is the mean energy of the middle 80% of its filled states, over all its element's atoms, and its marks are the means around their 10% and 90% points. Its count includes its share of the bonds, so a formally empty shell has one too.", "What a shell has below the lowest energy that is counted, as in the 2s bands of N, O and F, is left out, so its count can be short.", "Energies are from the valence-band top, and states are counted down to −12 eV. A shell may have gaps between its marks, so its centre is a mean and needn't be a level. Weight in a distant band can pull a mark far out, and the centre too.", "The shares of the highest filled and the lowest empty state are means over any states that are degenerate with them. Those within 0.3 eV can differ, since a flatter band nearby can outweigh that state.", "The rest of the states lies in shells that aren't named, such as most elements' outer s, or in no orbital, as between the atoms. Most metals' empty p shells aren't projected on, so their neighbours' counts and shares take in part of that weight.", "The remaining notes are on the crystal's structure and ground state.", "The gap in r²SCAN is typically 20 to 30% too narrow, by our tests."], "values": {"filled_shells": {"Tc 4d": {"electrons_per_atom": 4.6, "centre_eV": -4.04, "lower_mark_eV": -4.5, "upper_mark_eV": -3.4}, "N 2p": {"electrons_per_atom": 4.3, "centre_eV": -1.82, "lower_mark_eV": -4.2, "upper_mark_eV": -0.3}}, "shares_within_0.3_eV_of_the_valence_band_top_percent": {"N 2p": 96, "the rest": 4}, "shares_within_0.3_eV_of_the_conduction_band_bottom_percent": {"Tc 4d": 47, "N 2p": 39, "the rest": 13}, "shares_of_the_highest_filled_state_percent": {"N 2p": 98, "the rest": 2}, "shares_of_the_lowest_empty_state_percent": {"Tc 4d": 49, "N 2p": 35, "the rest": 15}}, "structure": {"origin_choice": 2, "cell": {"a": 6.568, "b": 6.653, "c": 4.857}, "sites": [["Li", "2a", 0.25, 0.25, 0.1967], ["Li", "8g", 0.0116, 0.5504, 0.2551], ["Tc", "2b", 0.25, 0.75, 0.7774], ["N", "4e", 0.25, 0.522, 0.9803], ["N", "4f", 0.5205, 0.25, 0.4256]], "relaxed_in": "r²SCAN", "starting_structure": "a guess, made by putting other elements into another crystal's structure, and relaxing or resizing it with learned potentials"}, "ground_state": {"method": "r²SCAN", "program": "our DFT code", "energy_above_hull_meV_per_atom": 0, "magnetic_order": "none"}, "run_times": {"this_property": ["Our DFT code, r²SCAN single point with density of states (20 atoms, 80 k-points, 972-point k-mesh for the density of states): 20 s on 16 vCPUs (Intel Xeon)."]}}